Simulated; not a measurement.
{"material": "Pm-3m TiRu(111) on Pnma La₂TiO₅(001)", "family": "metals on semiconductors and insulators", "design": {"substrate": "La2TiO5", "film": "TiRu", "fit": 1}, "method": "One abrupt interface between two stoichiometric slabs in vacuum, at 0 K, with the film strained to the substrate. Indices are on the axes of each space group's standard setting. Each crystal was relaxed beforehand in r²SCAN+rVV10 in VASP. The learned potential PET-MAD ranked its faces and endings, and with D3 chose the arrangement, and but for magnetic metals and some other magnets set the film's thinning and inner displacements and each slab's far face, which DFT holds as they are. r²SCAN+rVV10 in our DFT code (PAW, 480 eV, dipole correction) relaxed up to 6 Å on each side of the interface, and the same atoms of each slab alone, for up to three pairs of endings. The values are those of the pair with the highest work of separation less the cost of its two cuts, which is the potential's less what the bare slabs gain in DFT. Band edges are those of the unstrained bulk crystals in HSE06, plus any spin–orbit shift from r²SCAN in VASP, lined up by the atoms' potentials in each slab's middle, and followed to the interface along any field there.", "check_against_measurements": {"summary": "The barriers were compared with published measurements on 249 pairs, whatever face was measured and with a pair's two barriers related by its measured gap, and were 0.45 eV off for electrons and 0.53 for holes (root mean square), with the largest misses on wide gaps. Their differences between two substrates under one metal beat predicting none, though for electrons only narrowly without the gaps of over 5 eV, but those between two metals on one substrate didn't: they were 0.44 eV off against 0.38, though 70% of those measured at 0.2 eV or more had the right sign. The works were compared with those of 62 pairs, mostly from liquid drops on ceramics or glass and then raised by 28% (the median by which the solid metals' calculated surface energies exceed their liquids' measured surface tensions), and were 0.76 J/m² too high on average, most of all on nitrides, SiC and diamond, and their differences were worse than predicting none (1.04 against 0.54 J/m²). The dipole is unchecked. Where two metals' barriers were calculated to differ by 0.65 eV or more, the measured difference was typically a third of that, so a ranking of metals is the calculation's, and may not hold in real contacts. The 25 electron barriers that were calculated at 0.6 eV or less, with 1.5 eV or more for holes, were 0.5 eV too low on average. About a fifth of the library was added after this comparison: most of its magnets, ordered alloys and semimetals, every crystal of over 24 atoms, and those with Pr, Nd or a noble gas. Eleven electron barriers with those metals, seven of them Cr's, were then 0.77 eV off, or 0.43 without Cr on BN, which was 2.2 eV too low. Three more were stopped unfinished.", "properties": {"electron barrier": {"bar": "missed, with an error in a change of substrate of 0.63 eV, against a bar of 0.40 and 1.31 for predicting no change", "least_change_taken_as_resolved": "0.65 eV"}, "hole barrier": {"bar": "missed, with an error in a change of substrate of 0.80 eV, against a bar of 0.40 and 1.71 for predicting no change", "least_change_taken_as_resolved": "0.8 eV"}}, "failed": {"a barrier's change between two metals on one substrate": "an error of 0.44 eV, against a bar of 0.40 and 0.38 for predicting no change", "work of separation": "an error in a change of 1.04 J/m², against a bar of 0.45 and 0.54 for predicting no change"}}, "known_limit": "Against measurements of liquid metals on crystals with a gap, this method's works of separation did worse than predicting no change. They are those of ideal, clean faces, and can be many times the measured ones, above all on diamond, SiC and nitrides.", "warnings": ["Only those faces of La₂TiO₅ that have small cells were tried, so it may have one of lower energy.", "Nothing tests how far the two crystals would react in time, or whether this interface could be grown. Other faces, endings or oxygen contents can give very different values."], "substrate": {"formula": "La2TiO5", "space_group": "Pnma", "lattice_lengths_A": [10.996, 3.919, 11.378], "face": "(001)", "cells_in_the_ending": 1, "outer_planes_before_relaxing": "O, La at 0.3 Å, TiO₂ at 1.0 Å, O at 1.5 Å", "on_the_relaxed_bare_face": "each element's outermost atom lies at a depth of 0.0 Å for O, 0.2 Å for La and 0.9 Å for Ti", "hse06_gap_eV": 5.09, "r2scan_rvv10_gap_without_spin_orbit_coupling_eV": 3.82, "spin_orbit_coupling_included": true, "bare_ionisation_energy_eV": 6.12, "bare_electron_affinity_eV": 1.03}, "film": {"formula": "TiRu", "space_group": "Pm-3m", "lattice_lengths_A": [3.064, 3.064, 3.064], "face": "(111)", "cells_in_the_ending": 1, "outer_planes_before_relaxing": "Ru, Ti at 0.9 Å, Ru at 1.8 Å, Ti at 2.7 Å", "on_the_relaxed_bare_face": "each element's outermost atom lies at a depth of 0.0 Å for Ru and 0.7 Å for Ti", "note": "The lattice lengths are the unstrained crystal's, and the bare levels the strained film's.", "bare_work_function_eV": 4.29}, "fit": "5 cells of TiRu(111) on 2 of La₂TiO₅(001), with [1-21] along [010], in 86.2 Å² and 198 atoms; the film is strained by +4.5% and +1.5% in the plane and −2.3% along its normal", "values": {"electron_barrier_eV": 1.21, "hole_barrier_eV": 3.89, "work_of_separation_J_per_m2": 2.3, "shortest_distance_across_A": 1.91, "interface_dipole_eV": 2.06}, "standard_errors": {"work_of_separation_J_per_m2": 0.02, "electron_barrier_eV": 0.11, "hole_barrier_eV": 0.11, "interface_dipole_eV": 0.26, "shortest_distance_across_A": 0.02}, "definitions": {"electron_barrier_eV": "The substrate's conduction edge less the Fermi level.", "hole_barrier_eV": "The Fermi level less the substrate's valence edge.", "work_of_separation_J_per_m2": "The energy to part the interface into two relaxed slabs, with the film still strained.", "shortest_distance_across_A": "The shortest distance between an atom of the substrate and one of the film.", "interface_dipole_eV": "How far joining raises the film's levels against the substrate's, from where a common vacuum level puts them.", "standard_errors": "Rough allowances for tied endings, a field in a slab, charge in r²SCAN's bands or a semimetal's gap on the k-mesh. They aren't statistical, and leave out the method's own error."}, "search": ["the learned potential PET-MAD, with D3's dispersion, relaxed 48 placings of 6 pairs of endings, and has a work of separation of 2.39 J/m² for this one", "La₂TiO₅ ends, before relaxing and in one cell of its face, in O, La at 0.3 Å, TiO₂ at 1.0 Å, O at 1.5 Å", "TiRu ends, before relaxing and in one cell of its face, in Ru, Ti at 0.9 Å, Ru at 1.8 Å, Ti at 2.7 Å"], "other_endings": ["in the same DFT with TiRu ending in Ti, Ru at 0.9 Å, Ti at 1.8 Å, Ru at 2.7 Å, which ranks 0.07 J/m² behind: electron barrier 0.98 eV, hole barrier 4.12 eV, dipole +1.54 eV and work of separation 2.25 J/m², with a bare work function of 3.54 eV for TiRu and Ti–O nearest across (its joined cell's furthest atom, of O, moved 1.09 Å; less sure, for a field in a slab)", "in the same DFT with La₂TiO₅ ending in O, La at 0.5 Å, O at 0.8 Å, TiO at 2.6 Å (the cut goes through a plane of TiO₂, and leaves it partly filled, with O) and TiRu ending in Ti, Ru at 0.9 Å, Ti at 1.8 Å, Ru at 2.7 Å, which ranks 0.95 J/m² behind: electron barrier 0.88 eV, hole barrier 4.22 eV, dipole +2.10 eV and work of separation 1.48 J/m², with a bare ionisation energy of 5.66 eV for La₂TiO₅, a bare work function of 3.54 eV for TiRu and Ti–O nearest across (its joined cell's furthest atom, of O, moved 1.62 Å; less sure, for a rearranged joined cell)", "another pair of endings ties with the first, in this ranking or in the potential's alone, so its values could have come first"], "bonding": "shortest distance across 1.91 Å (Ti–O, the film's atom first); contacts within 1.17 times their covalent radii and 0.7 Å of both atoms' shortest: Ti–O 5.8 per nm² at 1.91–2.25 Å, Ru–O 7.0 per nm² at 2.12–2.28 Å, Ru–La 2.3 per nm² at 2.49–3.35 Å, Ru–Ti 2.3 per nm² at 2.49–2.59 Å", "structure": {"cell_A": [[-7.839, 0.0, 0.0], [-3.919, -10.996, 0.0], [0.0, 0.0, 48.0]], "symbols": "O La O O Ti O La O O La O Ti O O La O O La O O Ti O La O O La O Ti O O La O O La O O Ti O La O O La O Ti O O La O O La O O Ti O La O O La O Ti O O La O O La O O Ti O La O O La O Ti O O La O O La O O Ti O La O O La O Ti O O La O O La O O Ti O La O O La O Ti O O La O O La O O Ti O La O O La O Ti O O La O Ti Ru Ti Ru Ti Ru Ti Ru Ti Ru Ti Ru Ti Ru Ti Ru Ti Ru Ti Ru Ti Ru Ti Ru Ti Ru Ti Ru Ti Ru Ti Ru Ti Ru Ti Ru Ti Ru Ti Ru Ti Ru Ti Ru Ti Ru Ti Ru Ti Ru Ti Ru Ti Ru Ti Ru Ti Ru Ti Ru Ti Ru Ti Ru Ti Ru Ti Ru Ti Ru", "substrate_atoms": 128, "positions_from_the_learned_potential_A": [[-4.9, -8.48, 7.16], [-6.86, -7.16, 7.39], [-4.89, -5.76, 8.03], [-4.89, -2.21, 7.73], [-6.87, -2.04, 8.16], [-6.86, -0.44, 8.86], [-4.9, -9.87, 9.07], [-6.86, -8.49, 9.29], [-6.86, -3.08, 9.59], [-4.89, -4.58, 9.89], [-6.85, -5.82, 10.68], [-6.84, -7.57, 10.96], [-4.9, -8.06, 10.98], [-4.9, -0.07, 11.23], [-6.86, -1.46, 11.65], [-4.9, -2.99, 11.97], [-6.86, -7.99, 12.75], [-4.9, -9.5, 13.06], [-6.86, -10.9, 13.52], [-6.86, -2.88, 13.78], [-4.9, -3.37, 13.82], [-4.9, -5.09, 14.3], [-6.86, -6.55, 14.8], [-4.9, -7.91, 14.97], [-4.9, -2.41, 15.45], [-6.86, -1.05, 15.61], [-4.9, -10.59, 16.12], [-4.9, -8.87, 16.6], [-6.86, -8.38, 16.63], [-6.86, -5.41, 16.89], [-4.9, -4.0, 17.35], [-6.86, -2.49, 17.66], [-4.9, -8.5, 18.44], [-6.86, -6.99, 18.75], [-4.9, -5.59, 19.21], [-4.9, -2.61, 19.47], [-6.86, -2.13, 19.51], [-6.86, -0.41, 19.98], [-4.9, -9.94, 20.49], [-6.86, -8.59, 20.65], [-6.86, -3.09, 21.14], [-4.9, -4.45, 21.3], [-6.86, -5.91, 21.81], [-6.86, -7.63, 22.28], [-4.9, -8.11, 22.32], [-4.9, -0.09, 22.58], [-6.86, -1.49, 23.04], [-4.9, -3.0, 23.35], [-6.86, -7.99, 24.14], [-4.92, -9.53, 24.47], [-6.88, -10.9, 24.82], [-6.84, -3.85, 25.0], [-5.01, -3.47, 25.11], [-4.6, -5.05, 25.93], [-6.82, -6.26, 25.84], [-5.06, -7.8, 26.52], [-5.13, -2.25, 26.46], [-6.89, -0.75, 27.18], [-5.0, -10.44, 26.95], [-4.95, -8.98, 28.01], [-6.83, -8.47, 28.67], [-6.75, -5.39, 27.99], [-4.91, -3.87, 28.28], [-6.88, -2.61, 28.92], [-8.82, -8.48, 7.16], [-2.94, -7.16, 7.39], [-8.81, -5.76, 8.03], [-0.97, -2.21, 7.73], [-2.95, -2.04, 8.16], [-2.94, -0.44, 8.86], [-8.82, -9.87, 9.07], [-10.78, -8.49, 9.29], [-2.94, -3.08, 9.59], [-8.81, -4.58, 9.89], [-2.93, -5.82, 10.68], [-2.93, -7.57, 10.96], [-8.82, -8.06, 10.98], [-0.98, -0.07, 11.23], [-2.94, -1.46, 11.65], [-8.82, -2.99, 11.97], [-2.94, -7.99, 12.75], [-8.82, -9.5, 13.06], [-10.78, -10.9, 13.52], [-2.94, -2.88, 13.78], [-8.82, -3.37, 13.82], [-8.82, -5.09, 14.3], [-2.94, -6.55, 14.8], [-8.82, -7.91, 14.97], [-0.98, -2.41, 15.45], [-2.94, -1.05, 15.61], [-8.82, -10.59, 16.12], [-8.82, -8.87, 16.6], [-10.78, -8.38, 16.63], [-2.94, -5.41, 16.89], [-8.82, -4.0, 17.35], [-2.94, -2.49, 17.66], [-8.82, -8.5, 18.44], [-2.94, -6.99, 18.75], [-8.82, -5.59, 19.21], [-0.98, -2.61, 19.47], [-2.94, -2.13, 19.51], [-2.94, -0.41, 19.98], [-8.82, -9.94, 20.49], [-10.78, -8.59, 20.65], [-2.94, -3.09, 21.14], [-8.82, -4.45, 21.3], [-2.94, -5.91, 21.81], [-2.94, -7.63, 22.28], [-8.82, -8.11, 22.32], [-0.98, -0.09, 22.58], [-2.94, -1.49, 23.04], [-8.82, -3.0, 23.35], [-2.94, -7.99, 24.19], [-8.82, -9.54, 24.49], [-10.77, -10.98, 24.9], [-2.91, -2.88, 25.15], [-8.94, -3.46, 25.16], [-9.1, -5.14, 25.87], [-2.96, -6.77, 26.35], [-8.67, -7.88, 26.6], [-8.63, -2.4, 26.62], [-2.91, -1.05, 26.89], [-8.71, -10.51, 27.21], [-8.59, -8.92, 28.12], [-10.92, -9.0, 28.44], [-3.05, -5.88, 28.66], [-8.79, -4.48, 28.36], [-3.7, -1.87, 29.02], [-7.23, -3.19, 40.84], [-5.95, -5.4, 40.02], [-4.65, -3.19, 39.36], [-7.27, -3.2, 38.44], [-5.97, -5.39, 37.59], [-4.67, -3.2, 36.71], [-7.3, -3.2, 35.84], [-5.99, -5.39, 34.97], [-4.72, -3.21, 34.09], [-7.34, -3.19, 33.29], [-6.06, -5.43, 32.4], [-4.76, -3.29, 31.65], [-7.34, -3.12, 30.73], [-6.1, -5.6, 30.06], [-3.31, -5.39, 40.84], [-9.87, -7.59, 40.02], [-8.57, -5.39, 39.36], [-3.35, -5.39, 38.44], [-9.89, -7.59, 37.59], [-8.59, -5.39, 36.71], [-3.38, -5.39, 35.84], [-9.91, -7.59, 34.97], [-8.64, -5.41, 34.08], [-3.4, -5.42, 33.28], [-9.94, -7.62, 32.31], [-8.7, -5.38, 31.53], [-3.4, -5.46, 30.58], [-9.96, -7.58, 29.85], [-11.15, -9.79, 40.84], [-5.95, -1.0, 40.02], [-8.57, -9.79, 39.36], [-11.19, -9.79, 38.44], [-5.97, -1.0, 37.59], [-8.59, -9.79, 36.71], [-11.22, -9.79, 35.84], [-5.99, -1.0, 34.97], [-8.62, -9.78, 34.07], [-11.22, -9.79, 33.26], [-6.02, -0.96, 32.38], [-8.67, -9.75, 31.49], [-11.19, -9.83, 30.44], [-5.99, -1.01, 30.07], [-7.23, -7.59, 40.84], [-5.95, -9.79, 40.02], [-4.65, -7.59, 39.36], [-7.27, -7.59, 38.44], [-5.97, -9.79, 37.59], [-4.67, -7.59, 36.71], [-7.3, -7.59, 35.84], [-5.99, -9.79, 34.97], [-4.68, -7.59, 34.08], [-7.34, -7.59, 33.26], [-5.98, -9.74, 32.39], [-4.67, -7.61, 31.58], [-7.37, -7.6, 30.52], [-6.04, -9.87, 30.08], [-3.31, -0.99, 40.84], [-2.04, -3.2, 40.02], [-0.73, -0.99, 39.36], [-3.35, -1.0, 38.44], [-2.05, -3.19, 37.59], [-0.75, -1.0, 36.71], [-3.38, -1.0, 35.84], [-2.07, -3.2, 34.97], [-0.77, -0.98, 34.08], [-3.4, -0.98, 33.27], [-2.13, -3.19, 32.42], [-0.78, -0.96, 31.57], [-3.41, -0.88, 30.64], [-2.29, -3.14, 30.08]], "relaxed_positions_A": [[-4.9, -8.48, 7.16], [-6.86, -7.16, 7.39], [-4.89, -5.76, 8.03], [-4.89, -2.21, 7.73], [-6.87, -2.04, 8.16], [-6.86, -0.44, 8.86], [-4.9, -9.87, 9.07], [-6.86, -8.49, 9.29], [-6.86, -3.08, 9.59], [-4.89, -4.58, 9.89], [-6.85, -5.82, 10.68], [-6.84, -7.57, 10.96], [-4.9, -8.06, 10.98], [-4.9, -0.07, 11.23], [-6.86, -1.46, 11.65], [-4.9, -2.99, 11.97], [-6.86, -7.99, 12.75], [-4.9, -9.5, 13.06], [-6.86, -10.9, 13.52], [-6.86, -2.88, 13.78], [-4.9, -3.37, 13.82], [-4.9, -5.09, 14.3], [-6.86, -6.55, 14.8], [-4.9, -7.91, 14.97], [-4.9, -2.41, 15.45], [-6.86, -1.05, 15.61], [-4.9, -10.59, 16.12], [-4.9, -8.87, 16.6], [-6.86, -8.38, 16.63], [-6.86, -5.41, 16.89], [-4.9, -4.0, 17.35], [-6.86, -2.49, 17.66], [-4.9, -8.5, 18.44], [-6.86, -6.99, 18.75], [-4.9, -5.59, 19.21], [-4.9, -2.61, 19.47], [-6.86, -2.13, 19.51], [-6.86, -0.41, 19.98], [-4.9, -9.94, 20.49], [-6.86, -8.59, 20.65], [-6.86, -3.09, 21.14], [-4.9, -4.45, 21.3], [-6.86, -5.91, 21.81], [-6.86, -7.63, 22.28], [-4.9, -8.11, 22.32], [-4.9, -0.09, 22.58], [-6.86, -1.49, 23.04], [-4.9, -3.0, 23.35], [-6.86, -7.97, 24.13], [-4.91, -9.53, 24.49], [-6.88, -10.88, 24.78], [-6.85, -3.85, 25.01], [-5.0, -3.49, 25.13], [-4.59, -5.07, 25.92], [-6.81, -6.27, 25.87], [-5.05, -7.82, 26.53], [-5.13, -2.27, 26.49], [-6.9, -0.76, 27.21], [-5.02, -10.45, 26.96], [-4.97, -9.0, 28.03], [-6.85, -8.51, 28.66], [-6.7, -5.38, 28.0], [-4.87, -3.83, 28.36], [-6.86, -2.61, 28.96], [-8.82, -8.48, 7.16], [-2.94, -7.16, 7.39], [-8.81, -5.76, 8.03], [-0.97, -2.21, 7.73], [-2.95, -2.04, 8.16], [-2.94, -0.44, 8.86], [-8.82, -9.87, 9.07], [-10.78, -8.49, 9.29], [-2.94, -3.08, 9.59], [-8.81, -4.58, 9.89], [-2.93, -5.82, 10.68], [-2.93, -7.57, 10.96], [-8.82, -8.06, 10.98], [-0.98, -0.07, 11.23], [-2.94, -1.46, 11.65], [-8.82, -2.99, 11.97], [-2.94, -7.99, 12.75], [-8.82, -9.5, 13.06], [-10.78, -10.9, 13.52], [-2.94, -2.88, 13.78], [-8.82, -3.37, 13.82], [-8.82, -5.09, 14.3], [-2.94, -6.55, 14.8], [-8.82, -7.91, 14.97], [-0.98, -2.41, 15.45], [-2.94, -1.05, 15.61], [-8.82, -10.59, 16.12], [-8.82, -8.87, 16.6], [-10.78, -8.38, 16.63], [-2.94, -5.41, 16.89], [-8.82, -4.0, 17.35], [-2.94, -2.49, 17.66], [-8.82, -8.5, 18.44], [-2.94, -6.99, 18.75], [-8.82, -5.59, 19.21], [-0.98, -2.61, 19.47], [-2.94, -2.13, 19.51], [-2.94, -0.41, 19.98], [-8.82, -9.94, 20.49], [-10.78, -8.59, 20.65], [-2.94, -3.09, 21.14], [-8.82, -4.45, 21.3], [-2.94, -5.91, 21.81], [-2.94, -7.63, 22.28], [-8.82, -8.11, 22.32], [-0.98, -0.09, 22.58], [-2.94, -1.49, 23.04], [-8.82, -3.0, 23.35], [-2.94, -7.98, 24.19], [-8.82, -9.54, 24.53], [-10.78, -10.98, 24.9], [-2.92, -2.89, 25.15], [-8.92, -3.48, 25.17], [-9.09, -5.15, 25.9], [-2.95, -6.78, 26.41], [-8.66, -7.9, 26.59], [-8.63, -2.41, 26.62], [-2.93, -1.05, 26.82], [-8.73, -10.52, 27.15], [-8.63, -8.94, 28.12], [-10.9, -8.97, 28.41], [-3.1, -5.86, 28.69], [-8.75, -4.45, 28.37], [-3.43, -1.92, 28.97], [-7.26, -3.21, 40.86], [-5.98, -5.42, 40.04], [-4.68, -3.21, 39.38], [-7.3, -3.22, 38.46], [-6.0, -5.41, 37.62], [-4.7, -3.22, 36.73], [-7.33, -3.22, 35.86], [-6.02, -5.42, 34.99], [-4.73, -3.21, 34.13], [-7.35, -3.22, 33.32], [-6.05, -5.43, 32.42], [-4.76, -3.29, 31.66], [-7.34, -3.13, 30.78], [-6.13, -5.76, 30.0], [-3.34, -5.41, 40.86], [-9.9, -7.61, 40.04], [-8.6, -5.41, 39.38], [-3.38, -5.41, 38.46], [-9.92, -7.61, 37.62], [-8.62, -5.42, 36.73], [-3.41, -5.42, 35.86], [-9.94, -7.61, 34.99], [-8.64, -5.43, 34.11], [-3.41, -5.43, 33.31], [-9.96, -7.64, 32.36], [-8.67, -5.41, 31.59], [-3.38, -5.49, 30.64], [-9.96, -7.56, 29.85], [-11.17, -9.81, 40.86], [-5.98, -1.02, 40.04], [-8.6, -9.81, 39.38], [-11.22, -9.81, 38.46], [-6.0, -1.02, 37.62], [-8.62, -9.81, 36.73], [-11.25, -9.81, 35.86], [-6.02, -1.02, 34.99], [-8.64, -9.8, 34.11], [-11.25, -9.8, 33.28], [-6.06, -0.97, 32.43], [-8.69, -9.78, 31.52], [-11.21, -9.79, 30.49], [-6.07, -0.96, 30.11], [-7.26, -7.61, 40.86], [-5.98, -9.81, 40.04], [-4.68, -7.61, 39.38], [-7.3, -7.61, 38.46], [-6.0, -9.81, 37.62], [-4.7, -7.61, 36.73], [-7.33, -7.61, 35.86], [-6.02, -9.81, 34.99], [-4.71, -7.61, 34.12], [-7.35, -7.62, 33.29], [-6.03, -9.76, 32.41], [-4.72, -7.58, 31.6], [-7.38, -7.67, 30.55], [-6.04, -9.92, 30.08], [-3.34, -1.01, 40.86], [-2.06, -3.22, 40.04], [-0.76, -1.01, 39.38], [-3.38, -1.02, 38.46], [-2.08, -3.22, 37.62], [-0.78, -1.02, 36.73], [-3.41, -1.02, 35.86], [-2.1, -3.22, 34.99], [-0.8, -0.99, 34.11], [-3.44, -1.0, 33.29], [-2.12, -3.2, 32.48], [-0.83, -0.97, 31.61], [-3.47, -1.0, 30.64], [-2.2, -3.23, 30.12]], "largest_force_eV_per_A": 0.019}, "run_times": ["structure search with the learned potential PET-MAD and D3 (198 atoms): 582 s on 16 vCPUs (AMD EPYC).", "r²SCAN+rVV10 potentials and edges of a bulk crystal in our DFT code (32 atoms): 9 s on 16 vCPUs (AMD EPYC).", "HSE06 band edges of a bulk crystal in our DFT code (32 atoms): 17 s on 60 vCPUs (AMD EPYC).", "r²SCAN+rVV10 relaxation of a slab in our DFT code, 7 runs (70 to 198 atoms): 28 to 1,505 s each on 16 vCPUs (AMD EPYC, Intel Xeon).", "r²SCAN+rVV10 single point of a slab in our DFT code, 3 runs (198 atoms): 380 to 571 s each on 60 vCPUs (AMD EPYC, Intel Xeon).", "r²SCAN+rVV10 single point of a slab in our DFT code, 4 runs (70 to 128 atoms): 29 to 222 s each on 16 vCPUs (AMD EPYC, Intel Xeon)."]}